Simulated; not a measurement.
{"series": "Thermal ALD from Rh(acac)(CO)2 and HCOOH", "what_changes": "the film or its face", "about": "These values are gathered from the members' own records, and the series may have further members that aren't given here. A pair of members is compared in the methods that have both. The methods disagree on it if two put it in opposite orders, each by more than any stated margin, and it's otherwise too close to tell if one is within that margin. Signs are counted likewise. A percentage is null where the mean size is within the margin. Agreement between methods doesn't show that they're right.", "quantities": [{"quantity": "the lowest temperature at which the film grows, limited or not, in K", "methods_and_checks": ["Our own mean-field simulations of thermal ALD on one face of the film, every 25 °C from 50 to 650 °C, with rate constants from plane-wave DFT: rev-vdW-DF2's structures and vibrations, and each functional's single points. Doses are 10 Pa of the precursor for 2 s and 100 Pa of each co-reactant for 10 s. optB88-vdW is close kin to rev-vdW-DF2, and RPBE has no dispersion, which can give a molecule a false barrier to landing. The model has only the film's own surface and buries free carbon only where a quantity says so, so it can miss the decomposition that ends a real window. It assumes that by-products never return, so that an uphill cycle can run, that a dose of Si or B limits itself, and that just one layer of a compound film can react in a cycle, and mixes freely. It also assumes that H and a co-reactant's own species don't crowd the precursor's, though in DFT's layers they do. Many windows rest on that, so a note gives rev-vdW-DF2's value with shared crowding where it differs. Each cycle has its own list of steps, whose choice can change a carbon-bearing precursor's growth hundreds of times, and decide whether there is any. A full layer can jam, since a step's products need their whole size in it, which can give a false lack of growth. Growth can be very sensitive to those sizes: making one residue 7% smaller cut one cycle's a hundredfold, and giving fragments that differ only in H their own sizes, in place of one, moved some onsets by over 200 K, in several functionals alike. Growth counts as the film's where it's near its composition, the precursor doesn't go on depositing with its residues, and no one foreign solid stays favoured, with over one atom a nm² of its foreign elements on the face, through all the doses (in unlimited growth, the precursor's) of the last cycle, or of most of the last ones where they swing. One usually is after some dose, so a real film may be impure. Growth doesn't count as self-limited where a longer dose of the precursor, or of a co-reactant with Al or Zn, was found to raise the deposit steeply, to several layers. All four functionals put every checked deposition from a halide, a carbonyl or RuO4 too far uphill, by about half of its enthalpy's mean size, so a lack of growth, or etching, may be false even where they agree. This model missed our pass mark against published processes (70% of each outcome right, and temperatures within 50 K, better than guessing their median and 75% in order). So did an earlier version, whose cases guided its changes. It ran at its own doses, on flat faces, and is fitted to no case, but wasn't built blind to any. Growth counted, self-limited or not, at any temperature that the paper tried, unless one foreign solid stayed favoured. The figures are rev-vdW-DF2's. Its new cases are too few for a pass. Of 6 processes that grew the metal, it grew it in 3, but all of those are just old cases with one more dose. In 6 that grew an oxide or a nitride, it grew no metal, but nothing else either. For 7 precursors, its temperatures of decomposition were a mean 219 K from the published ones (42% of the absolute temperature; +162 K with its sign), or 120 K (23%; +40 K) if their carbon can become graphite, against 85 K for guessing their median. Many of the published ones are only upper bounds, and one is disputed. On the old cases, which are no test of the changes, it grew the metal in 19 of the 24 that did (RPBE in 4, and rev-vdW-DF2 in 2 if every adsorbate crowds every other), and wrongly in 3 of the 11 that didn't. It was off by 78 K (16%; +58 K) in 18 lowest reported temperatures of growth, against 47 K for guessing, and by 267 K (50%; +255 K) in 8 of decomposition, or 126 K (24%; +37 K) with graphite, against 86 K. Temperatures outside 50 to 650 °C count as those ends, and without graphite 9 of the 15 precursors didn't decompose below 650 °C. Most of the processes that grew the metal burn the ligands of Ru, Rh or Ir, and none confirms the model's growth from a chloride, or of a silicide or an aluminide. The model also missed our pass mark on published processes for Co, Cu, Ni, Pt, W and four nitrides, with no silicide or aluminide among them. They were listed beforehand, but the model was then changed after runs on closely related cycles, and a few weren't calculated. In rev-vdW-DF2 it grew the metal in 13 of 15 that did (7 if every adsorbate crowds every other, and 4 in RPBE), though two of those were only a Cu precursor's own decomposition. The count stayed at 13 until more of nitrogen's steps were added, which made it 14, but that came after these results had been seen, so the gain is no test. It grew the metal in just 2 of 12 more that had been set aside as poorer tests. It grew a conducting nitride in 2 of 10 that did, and only from 450 °C. Of 28 that gave an oxide, another nitride or nothing, it wrongly grew the conductor in 11 (4 with that crowding), and nothing in 14. With O₂ or O₃ as the only co-reactant, all 12 processes of Co, Cu, Ni and W really gave oxides, but it gave the metal in 7. It was off by a mean 122 K (23% of the absolute temperature; +89 K with its sign) in 11 lowest reported temperatures of growth, most of all on the nitrides, against 79 K for guessing their median. In 11 temperatures of decomposition, many only bounds and none on Cu or Ni, it was off by 264 K (51%; +264 K), or 135 K (26%; +84 K) with graphite, against 66 K. Those figures count as 650 °C the 2 that didn't grow below that, and the 7 that didn't decompose (1 with graphite)."], "members": [{"member": "Rh(100)", "note": "The cycles already deposit from 573 K in rev-vdW-DF2 (solid C), 598 K in r²SCAN+rVV10 (solid C) and 573 K in optB88-vdW (solid C), and only the favouring of that solid keeps this from counting. How much of it would form wasn't calculated. At 400 °C rev-vdW-DF2 favours solid C after Rh(acac)(CO)2, by 0.72 eV an atom. The model keeps such atoms on top, for another dose to remove, so a real film may be less pure, or that solid. The precursor's carbon has no sink in the model's main runs, so any that stays shuts the face, and limits the growth by assumption. A lack of deposition by the precursor alone, or a window's upper end, is therefore no sign that it's stable. In the other limit, if its carbon can also become graphite with no barrier, which may be too easy, the precursor alone first goes on depositing at 125 °C in rev-vdW-DF2. Only bare C atoms and chains become graphite, so any other fragments can jam the face, and delay that by over 100 K. Near or below the simulated amounts of C*, DFT's layers rebuild the face or react, so their saturation is unsure, and a real face may go on reacting.", "rev-vdW-DF2": 673.0, "r²SCAN+rVV10": 723.0, "optB88-vdW": 673.0, "RPBE": 748.0}, {"member": "Rh(111)", "note": "None up to 923 K in rev-vdW-DF2, r²SCAN+rVV10 and optB88-vdW. The cycles already deposit from 523 K in rev-vdW-DF2 (solid C), 548 K in r²SCAN+rVV10 (solid C), 473 K in optB88-vdW (solid C) and 798 K in RPBE (solid C), and only the favouring of that solid keeps this from counting. How much of it would form wasn't calculated. The precursor's carbon has no sink in the model's main runs, so any that stays shuts the face, and limits the growth by assumption. A lack of deposition by the precursor alone, or a window's upper end, is therefore no sign that it's stable. In the other limit, if its carbon can also become graphite with no barrier, which may be too easy, the precursor alone first goes on depositing at 150 °C in rev-vdW-DF2. Only bare C atoms and chains become graphite, so any other fragments can jam the face, and delay that by over 100 K. Near or below the simulated amounts of CHC*, DFT's layers rebuild the face or react, so their saturation is unsure, and a real face may go on reacting.", "RPBE": 873.0}, {"member": "Rh(211)", "note": "The cycles already deposit from 398 K in rev-vdW-DF2 (solid C), 423 K in r²SCAN+rVV10 (solid C), 423 K in optB88-vdW (solid C) and 623 K in RPBE (solid C), and only the favouring of that solid keeps this from counting. How much of it would form wasn't calculated. At 375 °C rev-vdW-DF2 favours solid C after Rh(acac)(CO)2, by 0.97 eV an atom. The model keeps such atoms on top, for another dose to remove, so a real film may be less pure, or that solid. In the model all sites are alike, and each fragment and top has the best place that was found, so on this face every site can act as the step's edge, and the terraces have no paths of their own. As the precursor lands, a ligand already lets go of much of its hold on the metal, so its binding includes that, and its first barriers aren't those of the whole molecule. Whether a search finds such a form is partly chance, and can make similar precursors' binding differ by over 2 eV. The precursor's carbon has no sink in the model's main runs, so any that stays shuts the face, and limits the growth by assumption. A lack of deposition by the precursor alone, or a window's upper end, is therefore no sign that it's stable. In the other limit, if its carbon can also become graphite with no barrier, which may be too easy, the precursor alone first goes on depositing at 125 °C in rev-vdW-DF2. Only bare C atoms and chains become graphite, so any other fragments can jam the face, and delay that by over 100 K.", "rev-vdW-DF2": 598.0, "r²SCAN+rVV10": 623.0, "optB88-vdW": 598.0, "RPBE": 723.0}], "agreement": {"margin": 25.0, "all methods but RPBE": {"on_each_member's_sign": {"agree": 2, "disagree": 0}, "on_each_pair's_order": {"agree": 1, "disagree": 0}}, "all methods": {"on_each_member's_sign": {"agree": 2, "disagree": 0}, "on_each_pair's_order": {"agree": 0, "disagree": 0, "too_close_to_tell": 1}}, "r²SCAN+rVV10 against rev-vdW-DF2": {"on_each_member's_sign": {"agree": 2, "disagree": 0}, "on_each_pair's_order": {"agree": 1, "disagree": 0}, "mean_difference": 37.5, "mean_absolute_difference_as_percent_of_the_mean_size": 5.9, "mean_absolute_difference_in_changes_between_members_as_percent_of_their_mean_size": 33.3}, "optB88-vdW against rev-vdW-DF2": {"on_each_member's_sign": {"agree": 2, "disagree": 0}, "on_each_pair's_order": {"agree": 1, "disagree": 0}, "mean_difference": 0.0, "mean_absolute_difference_as_percent_of_the_mean_size": 0.0, "mean_absolute_difference_in_changes_between_members_as_percent_of_their_mean_size": 0.0}, "RPBE against rev-vdW-DF2": {"on_each_member's_sign": {"agree": 2, "disagree": 0}, "on_each_pair's_order": {"agree": 0, "disagree": 0, "too_close_to_tell": 1}, "mean_difference": 100.0, "mean_absolute_difference_as_percent_of_the_mean_size": 15.7, "mean_absolute_difference_in_changes_between_members_as_percent_of_their_mean_size": 66.7}}}, {"quantity": "the lowest temperature at which one dose of the precursor by itself leaves a C atom a nm² in broken ligands, in K", "methods_and_checks": ["Our own mean-field simulations of thermal ALD on one face of the film, every 25 °C from 50 to 650 °C, with rate constants from plane-wave DFT: rev-vdW-DF2's structures and vibrations, and each functional's single points. Doses are 10 Pa of the precursor for 2 s and 100 Pa of each co-reactant for 10 s. optB88-vdW is close kin to rev-vdW-DF2, and RPBE has no dispersion, which can give a molecule a false barrier to landing. The model has only the film's own surface and buries free carbon only where a quantity says so, so it can miss the decomposition that ends a real window. It assumes that by-products never return, so that an uphill cycle can run, that a dose of Si or B limits itself, and that just one layer of a compound film can react in a cycle, and mixes freely. It also assumes that H and a co-reactant's own species don't crowd the precursor's, though in DFT's layers they do. Many windows rest on that, so a note gives rev-vdW-DF2's value with shared crowding where it differs. Each cycle has its own list of steps, whose choice can change a carbon-bearing precursor's growth hundreds of times, and decide whether there is any. A full layer can jam, since a step's products need their whole size in it, which can give a false lack of growth. Growth can be very sensitive to those sizes: making one residue 7% smaller cut one cycle's a hundredfold, and giving fragments that differ only in H their own sizes, in place of one, moved some onsets by over 200 K, in several functionals alike. Growth counts as the film's where it's near its composition, the precursor doesn't go on depositing with its residues, and no one foreign solid stays favoured, with over one atom a nm² of its foreign elements on the face, through all the doses (in unlimited growth, the precursor's) of the last cycle, or of most of the last ones where they swing. One usually is after some dose, so a real film may be impure. Growth doesn't count as self-limited where a longer dose of the precursor, or of a co-reactant with Al or Zn, was found to raise the deposit steeply, to several layers. All four functionals put every checked deposition from a halide, a carbonyl or RuO4 too far uphill, by about half of its enthalpy's mean size, so a lack of growth, or etching, may be false even where they agree. This model missed our pass mark against published processes (70% of each outcome right, and temperatures within 50 K, better than guessing their median and 75% in order). So did an earlier version, whose cases guided its changes. It ran at its own doses, on flat faces, and is fitted to no case, but wasn't built blind to any. Growth counted, self-limited or not, at any temperature that the paper tried, unless one foreign solid stayed favoured. The figures are rev-vdW-DF2's. Its new cases are too few for a pass. Of 6 processes that grew the metal, it grew it in 3, but all of those are just old cases with one more dose. In 6 that grew an oxide or a nitride, it grew no metal, but nothing else either. For 7 precursors, its temperatures of decomposition were a mean 219 K from the published ones (42% of the absolute temperature; +162 K with its sign), or 120 K (23%; +40 K) if their carbon can become graphite, against 85 K for guessing their median. Many of the published ones are only upper bounds, and one is disputed. On the old cases, which are no test of the changes, it grew the metal in 19 of the 24 that did (RPBE in 4, and rev-vdW-DF2 in 2 if every adsorbate crowds every other), and wrongly in 3 of the 11 that didn't. It was off by 78 K (16%; +58 K) in 18 lowest reported temperatures of growth, against 47 K for guessing, and by 267 K (50%; +255 K) in 8 of decomposition, or 126 K (24%; +37 K) with graphite, against 86 K. Temperatures outside 50 to 650 °C count as those ends, and without graphite 9 of the 15 precursors didn't decompose below 650 °C. Most of the processes that grew the metal burn the ligands of Ru, Rh or Ir, and none confirms the model's growth from a chloride, or of a silicide or an aluminide. The model also missed our pass mark on published processes for Co, Cu, Ni, Pt, W and four nitrides, with no silicide or aluminide among them. They were listed beforehand, but the model was then changed after runs on closely related cycles, and a few weren't calculated. In rev-vdW-DF2 it grew the metal in 13 of 15 that did (7 if every adsorbate crowds every other, and 4 in RPBE), though two of those were only a Cu precursor's own decomposition. The count stayed at 13 until more of nitrogen's steps were added, which made it 14, but that came after these results had been seen, so the gain is no test. It grew the metal in just 2 of 12 more that had been set aside as poorer tests. It grew a conducting nitride in 2 of 10 that did, and only from 450 °C. Of 28 that gave an oxide, another nitride or nothing, it wrongly grew the conductor in 11 (4 with that crowding), and nothing in 14. With O₂ or O₃ as the only co-reactant, all 12 processes of Co, Cu, Ni and W really gave oxides, but it gave the metal in 7. It was off by a mean 122 K (23% of the absolute temperature; +89 K with its sign) in 11 lowest reported temperatures of growth, most of all on the nitrides, against 79 K for guessing their median. In 11 temperatures of decomposition, many only bounds and none on Cu or Ni, it was off by 264 K (51%; +264 K), or 135 K (26%; +84 K) with graphite, against 66 K. Those figures count as 650 °C the 2 that didn't grow below that, and the 7 that didn't decompose (1 with graphite)."], "members": [{"member": "Rh(100)", "note": "Perhaps lower in rev-vdW-DF2, r²SCAN+rVV10, optB88-vdW and RPBE. The precursor's carbon has no sink in the model's main runs, so any that stays shuts the face, and limits the growth by assumption. A lack of deposition by the precursor alone, or a window's upper end, is therefore no sign that it's stable. In the other limit, if its carbon can also become graphite with no barrier, which may be too easy, the precursor alone first goes on depositing at 125 °C in rev-vdW-DF2. Only bare C atoms and chains become graphite, so any other fragments can jam the face, and delay that by over 100 K. Near or below the simulated amounts of C*, DFT's layers rebuild the face or react, so their saturation is unsure, and a real face may go on reacting.", "rev-vdW-DF2": 323.0, "r²SCAN+rVV10": 323.0, "optB88-vdW": 323.0, "RPBE": 323.0}, {"member": "Rh(111)", "note": "Perhaps lower in rev-vdW-DF2, r²SCAN+rVV10, optB88-vdW and RPBE. The precursor's carbon has no sink in the model's main runs, so any that stays shuts the face, and limits the growth by assumption. A lack of deposition by the precursor alone, or a window's upper end, is therefore no sign that it's stable. In the other limit, if its carbon can also become graphite with no barrier, which may be too easy, the precursor alone first goes on depositing at 150 °C in rev-vdW-DF2. Only bare C atoms and chains become graphite, so any other fragments can jam the face, and delay that by over 100 K. Near or below the simulated amounts of CHC*, DFT's layers rebuild the face or react, so their saturation is unsure, and a real face may go on reacting.", "rev-vdW-DF2": 323.0, "r²SCAN+rVV10": 323.0, "optB88-vdW": 323.0, "RPBE": 323.0}, {"member": "Rh(211)", "note": "Perhaps lower in rev-vdW-DF2, r²SCAN+rVV10, optB88-vdW and RPBE. In the model all sites are alike, and each fragment and top has the best place that was found, so on this face every site can act as the step's edge, and the terraces have no paths of their own. As the precursor lands, a ligand already lets go of much of its hold on the metal, so its binding includes that, and its first barriers aren't those of the whole molecule. Whether a search finds such a form is partly chance, and can make similar precursors' binding differ by over 2 eV. The precursor's carbon has no sink in the model's main runs, so any that stays shuts the face, and limits the growth by assumption. A lack of deposition by the precursor alone, or a window's upper end, is therefore no sign that it's stable. In the other limit, if its carbon can also become graphite with no barrier, which may be too easy, the precursor alone first goes on depositing at 125 °C in rev-vdW-DF2. Only bare C atoms and chains become graphite, so any other fragments can jam the face, and delay that by over 100 K.", "rev-vdW-DF2": 323.0, "r²SCAN+rVV10": 323.0, "optB88-vdW": 323.0, "RPBE": 323.0}], "agreement": {"margin": 25.0, "all methods but RPBE": {"on_each_member's_sign": {"agree": 3, "disagree": 0}, "on_each_pair's_order": {"agree": 0, "disagree": 0, "too_close_to_tell": 3}}, "all methods": {"on_each_member's_sign": {"agree": 3, "disagree": 0}, "on_each_pair's_order": {"agree": 0, "disagree": 0, "too_close_to_tell": 3}}, "r²SCAN+rVV10 against rev-vdW-DF2": {"on_each_member's_sign": {"agree": 3, "disagree": 0}, "on_each_pair's_order": {"agree": 0, "disagree": 0, "too_close_to_tell": 3}, "mean_difference": 0.0, "mean_absolute_difference_as_percent_of_the_mean_size": 0.0, "mean_absolute_difference_in_changes_between_members_as_percent_of_their_mean_size": null}, "optB88-vdW against rev-vdW-DF2": {"on_each_member's_sign": {"agree": 3, "disagree": 0}, "on_each_pair's_order": {"agree": 0, "disagree": 0, "too_close_to_tell": 3}, "mean_difference": 0.0, "mean_absolute_difference_as_percent_of_the_mean_size": 0.0, "mean_absolute_difference_in_changes_between_members_as_percent_of_their_mean_size": null}, "RPBE against rev-vdW-DF2": {"on_each_member's_sign": {"agree": 3, "disagree": 0}, "on_each_pair's_order": {"agree": 0, "disagree": 0, "too_close_to_tell": 3}, "mean_difference": 0.0, "mean_absolute_difference_as_percent_of_the_mean_size": 0.0, "mean_absolute_difference_in_changes_between_members_as_percent_of_their_mean_size": null}}}, {"quantity": "the lowest temperature at which the precursor by itself goes on depositing if its carbon can also become graphite with no barrier, in K", "methods_and_checks": ["Our own mean-field simulations of thermal ALD on one face of the film, every 25 °C from 50 to 650 °C, with rate constants from plane-wave DFT: rev-vdW-DF2's structures and vibrations, and each functional's single points. Doses are 10 Pa of the precursor for 2 s and 100 Pa of each co-reactant for 10 s. optB88-vdW is close kin to rev-vdW-DF2, and RPBE has no dispersion, which can give a molecule a false barrier to landing. The model has only the film's own surface and buries free carbon only where a quantity says so, so it can miss the decomposition that ends a real window. It assumes that by-products never return, so that an uphill cycle can run, that a dose of Si or B limits itself, and that just one layer of a compound film can react in a cycle, and mixes freely. It also assumes that H and a co-reactant's own species don't crowd the precursor's, though in DFT's layers they do. Many windows rest on that, so a note gives rev-vdW-DF2's value with shared crowding where it differs. Each cycle has its own list of steps, whose choice can change a carbon-bearing precursor's growth hundreds of times, and decide whether there is any. A full layer can jam, since a step's products need their whole size in it, which can give a false lack of growth. Growth can be very sensitive to those sizes: making one residue 7% smaller cut one cycle's a hundredfold, and giving fragments that differ only in H their own sizes, in place of one, moved some onsets by over 200 K, in several functionals alike. Growth counts as the film's where it's near its composition, the precursor doesn't go on depositing with its residues, and no one foreign solid stays favoured, with over one atom a nm² of its foreign elements on the face, through all the doses (in unlimited growth, the precursor's) of the last cycle, or of most of the last ones where they swing. One usually is after some dose, so a real film may be impure. Growth doesn't count as self-limited where a longer dose of the precursor, or of a co-reactant with Al or Zn, was found to raise the deposit steeply, to several layers. All four functionals put every checked deposition from a halide, a carbonyl or RuO4 too far uphill, by about half of its enthalpy's mean size, so a lack of growth, or etching, may be false even where they agree. This model missed our pass mark against published processes (70% of each outcome right, and temperatures within 50 K, better than guessing their median and 75% in order). So did an earlier version, whose cases guided its changes. It ran at its own doses, on flat faces, and is fitted to no case, but wasn't built blind to any. Growth counted, self-limited or not, at any temperature that the paper tried, unless one foreign solid stayed favoured. The figures are rev-vdW-DF2's. Its new cases are too few for a pass. Of 6 processes that grew the metal, it grew it in 3, but all of those are just old cases with one more dose. In 6 that grew an oxide or a nitride, it grew no metal, but nothing else either. For 7 precursors, its temperatures of decomposition were a mean 219 K from the published ones (42% of the absolute temperature; +162 K with its sign), or 120 K (23%; +40 K) if their carbon can become graphite, against 85 K for guessing their median. Many of the published ones are only upper bounds, and one is disputed. On the old cases, which are no test of the changes, it grew the metal in 19 of the 24 that did (RPBE in 4, and rev-vdW-DF2 in 2 if every adsorbate crowds every other), and wrongly in 3 of the 11 that didn't. It was off by 78 K (16%; +58 K) in 18 lowest reported temperatures of growth, against 47 K for guessing, and by 267 K (50%; +255 K) in 8 of decomposition, or 126 K (24%; +37 K) with graphite, against 86 K. Temperatures outside 50 to 650 °C count as those ends, and without graphite 9 of the 15 precursors didn't decompose below 650 °C. Most of the processes that grew the metal burn the ligands of Ru, Rh or Ir, and none confirms the model's growth from a chloride, or of a silicide or an aluminide. The model also missed our pass mark on published processes for Co, Cu, Ni, Pt, W and four nitrides, with no silicide or aluminide among them. They were listed beforehand, but the model was then changed after runs on closely related cycles, and a few weren't calculated. In rev-vdW-DF2 it grew the metal in 13 of 15 that did (7 if every adsorbate crowds every other, and 4 in RPBE), though two of those were only a Cu precursor's own decomposition. The count stayed at 13 until more of nitrogen's steps were added, which made it 14, but that came after these results had been seen, so the gain is no test. It grew the metal in just 2 of 12 more that had been set aside as poorer tests. It grew a conducting nitride in 2 of 10 that did, and only from 450 °C. Of 28 that gave an oxide, another nitride or nothing, it wrongly grew the conductor in 11 (4 with that crowding), and nothing in 14. With O₂ or O₃ as the only co-reactant, all 12 processes of Co, Cu, Ni and W really gave oxides, but it gave the metal in 7. It was off by a mean 122 K (23% of the absolute temperature; +89 K with its sign) in 11 lowest reported temperatures of growth, most of all on the nitrides, against 79 K for guessing their median. In 11 temperatures of decomposition, many only bounds and none on Cu or Ni, it was off by 264 K (51%; +264 K), or 135 K (26%; +84 K) with graphite, against 66 K. Those figures count as 650 °C the 2 that didn't grow below that, and the 7 that didn't decompose (1 with graphite)."], "members": [{"member": "Rh(100)", "note": "The precursor's carbon has no sink in the model's main runs, so any that stays shuts the face, and limits the growth by assumption. A lack of deposition by the precursor alone, or a window's upper end, is therefore no sign that it's stable. In the other limit, if its carbon can also become graphite with no barrier, which may be too easy, the precursor alone first goes on depositing at 125 °C in rev-vdW-DF2. Only bare C atoms and chains become graphite, so any other fragments can jam the face, and delay that by over 100 K. Near or below the simulated amounts of C*, DFT's layers rebuild the face or react, so their saturation is unsure, and a real face may go on reacting.", "rev-vdW-DF2": 398.0, "r²SCAN+rVV10": 448.0, "optB88-vdW": 448.0, "RPBE": 398.0}, {"member": "Rh(111)", "note": "The precursor's carbon has no sink in the model's main runs, so any that stays shuts the face, and limits the growth by assumption. A lack of deposition by the precursor alone, or a window's upper end, is therefore no sign that it's stable. In the other limit, if its carbon can also become graphite with no barrier, which may be too easy, the precursor alone first goes on depositing at 150 °C in rev-vdW-DF2. Only bare C atoms and chains become graphite, so any other fragments can jam the face, and delay that by over 100 K. Near or below the simulated amounts of CHC*, DFT's layers rebuild the face or react, so their saturation is unsure, and a real face may go on reacting.", "rev-vdW-DF2": 423.0, "r²SCAN+rVV10": 448.0, "optB88-vdW": 423.0, "RPBE": 423.0}, {"member": "Rh(211)", "note": "In the model all sites are alike, and each fragment and top has the best place that was found, so on this face every site can act as the step's edge, and the terraces have no paths of their own. As the precursor lands, a ligand already lets go of much of its hold on the metal, so its binding includes that, and its first barriers aren't those of the whole molecule. Whether a search finds such a form is partly chance, and can make similar precursors' binding differ by over 2 eV. The precursor's carbon has no sink in the model's main runs, so any that stays shuts the face, and limits the growth by assumption. A lack of deposition by the precursor alone, or a window's upper end, is therefore no sign that it's stable. In the other limit, if its carbon can also become graphite with no barrier, which may be too easy, the precursor alone first goes on depositing at 125 °C in rev-vdW-DF2. Only bare C atoms and chains become graphite, so any other fragments can jam the face, and delay that by over 100 K.", "rev-vdW-DF2": 398.0, "r²SCAN+rVV10": 423.0, "optB88-vdW": 423.0, "RPBE": 398.0}], "agreement": {"margin": 25.0, "all methods but RPBE": {"on_each_member's_sign": {"agree": 3, "disagree": 0}, "on_each_pair's_order": {"agree": 0, "disagree": 0, "too_close_to_tell": 3}}, "all methods": {"on_each_member's_sign": {"agree": 3, "disagree": 0}, "on_each_pair's_order": {"agree": 0, "disagree": 0, "too_close_to_tell": 3}}, "r²SCAN+rVV10 against rev-vdW-DF2": {"on_each_member's_sign": {"agree": 3, "disagree": 0}, "on_each_pair's_order": {"agree": 0, "disagree": 0, "too_close_to_tell": 3}, "mean_difference": 33.3, "mean_absolute_difference_as_percent_of_the_mean_size": 8.2, "mean_absolute_difference_in_changes_between_members_as_percent_of_their_mean_size": null}, "optB88-vdW against rev-vdW-DF2": {"on_each_member's_sign": {"agree": 3, "disagree": 0}, "on_each_pair's_order": {"agree": 0, "disagree": 0, "too_close_to_tell": 3}, "mean_difference": 25.0, "mean_absolute_difference_as_percent_of_the_mean_size": 6.2, "mean_absolute_difference_in_changes_between_members_as_percent_of_their_mean_size": null}, "RPBE against rev-vdW-DF2": {"on_each_member's_sign": {"agree": 3, "disagree": 0}, "on_each_pair's_order": {"agree": 0, "disagree": 0, "too_close_to_tell": 3}, "mean_difference": 0.0, "mean_absolute_difference_as_percent_of_the_mean_size": 0.0, "mean_absolute_difference_in_changes_between_members_as_percent_of_their_mean_size": null}}}, {"quantity": "the width of the film's window of self-limited growth up to 400 °C, in K (25 for each temperature in it)", "methods_and_checks": ["Our own mean-field simulations of thermal ALD on one face of the film, every 25 °C from 50 to 650 °C, with rate constants from plane-wave DFT: rev-vdW-DF2's structures and vibrations, and each functional's single points. Doses are 10 Pa of the precursor for 2 s and 100 Pa of each co-reactant for 10 s. optB88-vdW is close kin to rev-vdW-DF2, and RPBE has no dispersion, which can give a molecule a false barrier to landing. The model has only the film's own surface and buries free carbon only where a quantity says so, so it can miss the decomposition that ends a real window. It assumes that by-products never return, so that an uphill cycle can run, that a dose of Si or B limits itself, and that just one layer of a compound film can react in a cycle, and mixes freely. It also assumes that H and a co-reactant's own species don't crowd the precursor's, though in DFT's layers they do. Many windows rest on that, so a note gives rev-vdW-DF2's value with shared crowding where it differs. Each cycle has its own list of steps, whose choice can change a carbon-bearing precursor's growth hundreds of times, and decide whether there is any. A full layer can jam, since a step's products need their whole size in it, which can give a false lack of growth. Growth can be very sensitive to those sizes: making one residue 7% smaller cut one cycle's a hundredfold, and giving fragments that differ only in H their own sizes, in place of one, moved some onsets by over 200 K, in several functionals alike. Growth counts as the film's where it's near its composition, the precursor doesn't go on depositing with its residues, and no one foreign solid stays favoured, with over one atom a nm² of its foreign elements on the face, through all the doses (in unlimited growth, the precursor's) of the last cycle, or of most of the last ones where they swing. One usually is after some dose, so a real film may be impure. Growth doesn't count as self-limited where a longer dose of the precursor, or of a co-reactant with Al or Zn, was found to raise the deposit steeply, to several layers. All four functionals put every checked deposition from a halide, a carbonyl or RuO4 too far uphill, by about half of its enthalpy's mean size, so a lack of growth, or etching, may be false even where they agree. This model missed our pass mark against published processes (70% of each outcome right, and temperatures within 50 K, better than guessing their median and 75% in order). So did an earlier version, whose cases guided its changes. It ran at its own doses, on flat faces, and is fitted to no case, but wasn't built blind to any. Growth counted, self-limited or not, at any temperature that the paper tried, unless one foreign solid stayed favoured. The figures are rev-vdW-DF2's. Its new cases are too few for a pass. Of 6 processes that grew the metal, it grew it in 3, but all of those are just old cases with one more dose. In 6 that grew an oxide or a nitride, it grew no metal, but nothing else either. For 7 precursors, its temperatures of decomposition were a mean 219 K from the published ones (42% of the absolute temperature; +162 K with its sign), or 120 K (23%; +40 K) if their carbon can become graphite, against 85 K for guessing their median. Many of the published ones are only upper bounds, and one is disputed. On the old cases, which are no test of the changes, it grew the metal in 19 of the 24 that did (RPBE in 4, and rev-vdW-DF2 in 2 if every adsorbate crowds every other), and wrongly in 3 of the 11 that didn't. It was off by 78 K (16%; +58 K) in 18 lowest reported temperatures of growth, against 47 K for guessing, and by 267 K (50%; +255 K) in 8 of decomposition, or 126 K (24%; +37 K) with graphite, against 86 K. Temperatures outside 50 to 650 °C count as those ends, and without graphite 9 of the 15 precursors didn't decompose below 650 °C. Most of the processes that grew the metal burn the ligands of Ru, Rh or Ir, and none confirms the model's growth from a chloride, or of a silicide or an aluminide. The model also missed our pass mark on published processes for Co, Cu, Ni, Pt, W and four nitrides, with no silicide or aluminide among them. They were listed beforehand, but the model was then changed after runs on closely related cycles, and a few weren't calculated. In rev-vdW-DF2 it grew the metal in 13 of 15 that did (7 if every adsorbate crowds every other, and 4 in RPBE), though two of those were only a Cu precursor's own decomposition. The count stayed at 13 until more of nitrogen's steps were added, which made it 14, but that came after these results had been seen, so the gain is no test. It grew the metal in just 2 of 12 more that had been set aside as poorer tests. It grew a conducting nitride in 2 of 10 that did, and only from 450 °C. Of 28 that gave an oxide, another nitride or nothing, it wrongly grew the conductor in 11 (4 with that crowding), and nothing in 14. With O₂ or O₃ as the only co-reactant, all 12 processes of Co, Cu, Ni and W really gave oxides, but it gave the metal in 7. It was off by a mean 122 K (23% of the absolute temperature; +89 K with its sign) in 11 lowest reported temperatures of growth, most of all on the nitrides, against 79 K for guessing their median. In 11 temperatures of decomposition, many only bounds and none on Cu or Ni, it was off by 264 K (51%; +264 K), or 135 K (26%; +84 K) with graphite, against 66 K. Those figures count as 650 °C the 2 that didn't grow below that, and the 7 that didn't decompose (1 with graphite)."], "members": [{"member": "Rh(100)", "note": "The precursor's own deposition leaves 0 K of rev-vdW-DF2's window if its carbon can also become graphite with no barrier. At 400 °C rev-vdW-DF2 favours solid C after Rh(acac)(CO)2, by 0.72 eV an atom. The model keeps such atoms on top, for another dose to remove, so a real film may be less pure, or that solid. The precursor's carbon has no sink in the model's main runs, so any that stays shuts the face, and limits the growth by assumption. A lack of deposition by the precursor alone, or a window's upper end, is therefore no sign that it's stable. In the other limit, if its carbon can also become graphite with no barrier, which may be too easy, the precursor alone first goes on depositing at 125 °C in rev-vdW-DF2. Only bare C atoms and chains become graphite, so any other fragments can jam the face, and delay that by over 100 K. Near or below the simulated amounts of C*, DFT's layers rebuild the face or react, so their saturation is unsure, and a real face may go on reacting.", "rev-vdW-DF2": 25.0, "r²SCAN+rVV10": 0.0, "optB88-vdW": 25.0, "RPBE": 0.0}, {"member": "Rh(111)", "note": "The precursor's carbon has no sink in the model's main runs, so any that stays shuts the face, and limits the growth by assumption. A lack of deposition by the precursor alone, or a window's upper end, is therefore no sign that it's stable. In the other limit, if its carbon can also become graphite with no barrier, which may be too easy, the precursor alone first goes on depositing at 150 °C in rev-vdW-DF2. Only bare C atoms and chains become graphite, so any other fragments can jam the face, and delay that by over 100 K. Near or below the simulated amounts of CHC*, DFT's layers rebuild the face or react, so their saturation is unsure, and a real face may go on reacting.", "rev-vdW-DF2": 0.0, "r²SCAN+rVV10": 0.0, "optB88-vdW": 0.0, "RPBE": 0.0}, {"member": "Rh(211)", "note": "With shared crowding, 25 K. The precursor's own deposition leaves 0 K of rev-vdW-DF2's window if its carbon can also become graphite with no barrier. At 375 °C rev-vdW-DF2 favours solid C after Rh(acac)(CO)2, by 0.97 eV an atom. The model keeps such atoms on top, for another dose to remove, so a real film may be less pure, or that solid. In the model all sites are alike, and each fragment and top has the best place that was found, so on this face every site can act as the step's edge, and the terraces have no paths of their own. As the precursor lands, a ligand already lets go of much of its hold on the metal, so its binding includes that, and its first barriers aren't those of the whole molecule. Whether a search finds such a form is partly chance, and can make similar precursors' binding differ by over 2 eV. The precursor's carbon has no sink in the model's main runs, so any that stays shuts the face, and limits the growth by assumption. A lack of deposition by the precursor alone, or a window's upper end, is therefore no sign that it's stable. In the other limit, if its carbon can also become graphite with no barrier, which may be too easy, the precursor alone first goes on depositing at 125 °C in rev-vdW-DF2. Only bare C atoms and chains become graphite, so any other fragments can jam the face, and delay that by over 100 K.", "rev-vdW-DF2": 100.0, "r²SCAN+rVV10": 75.0, "optB88-vdW": 100.0, "RPBE": 0.0}], "agreement": {"margin": 25.0, "all methods but RPBE": {"on_each_member's_sign": {"agree": 1, "disagree": 0, "too_close_to_tell": 2}, "on_each_pair's_order": {"agree": 2, "disagree": 0, "too_close_to_tell": 1}}, "all methods": {"on_each_member's_sign": {"agree": 0, "disagree": 0, "too_close_to_tell": 3}, "on_each_pair's_order": {"agree": 0, "disagree": 0, "too_close_to_tell": 3}}, "r²SCAN+rVV10 against rev-vdW-DF2": {"on_each_member's_sign": {"agree": 1, "disagree": 0, "too_close_to_tell": 2}, "on_each_pair's_order": {"agree": 2, "disagree": 0, "too_close_to_tell": 1}, "mean_difference": -16.7, "mean_absolute_difference_as_percent_of_the_mean_size": 40.0, "mean_absolute_difference_in_changes_between_members_as_percent_of_their_mean_size": 25.0}, "optB88-vdW against rev-vdW-DF2": {"on_each_member's_sign": {"agree": 1, "disagree": 0, "too_close_to_tell": 2}, "on_each_pair's_order": {"agree": 2, "disagree": 0, "too_close_to_tell": 1}, "mean_difference": 0.0, "mean_absolute_difference_as_percent_of_the_mean_size": 0.0, "mean_absolute_difference_in_changes_between_members_as_percent_of_their_mean_size": 0.0}, "RPBE against rev-vdW-DF2": {"on_each_member's_sign": {"agree": 0, "disagree": 0, "too_close_to_tell": 3}, "on_each_pair's_order": {"agree": 0, "disagree": 0, "too_close_to_tell": 3}, "mean_difference": -41.7, "mean_absolute_difference_as_percent_of_the_mean_size": 100.0, "mean_absolute_difference_in_changes_between_members_as_percent_of_their_mean_size": 100.0}}}]}